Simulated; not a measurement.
{"formula": "La2Cu7In3", "space_group": "P2/m", "property": "plasma frequency and Fermi velocity", "method": {"name": "r²SCAN", "program": "The DFT code and BoltzTraP2 26.3.1", "known_error": "In our tests on 28 metals, its plasma frequencies missed the measured ones by 13% in the median and were mostly too high, most of all in the magnets Fe and FeSn, at 1.7 and 2.6 times the measured."}, "notes": ["BoltzTraP2 interpolated the bands from 1912 irreducible k-points. The sums over the Fermi surface are at 300 K, without spin–orbit coupling. The plasma frequency is Drude's, unscreened. All electrons are taken to have one mean free path λ, which isn't calculated. Correlations that make electrons heavier are left out."], "structure": {"cell": {"a": 5.32, "b": 4.297, "c": 9.629, "beta": 92.13}, "sites": [["La", "2m", 0.2641, 0, 0.2453], ["Cu", "1b", 0, 0.5, 0], ["Cu", "1e", 0.5, 0.5, 0], ["Cu", "1f", 0, 0.5, 0.5], ["Cu", "2m", 0.2106, 0, 0.5731], ["Cu", "2m", 0.2477, 0, 0.9389], ["In", "1h", 0.5, 0.5, 0.5], ["In", "2n", 0.2259, 0.5, 0.7609]], "relaxed_in": "r²SCAN", "starting_structure": "a guess, made by putting other elements into another crystal's structure, and relaxing or resizing it with learned potentials"}, "values": {"plasma_frequency_eV": 4.33, "rms_fermi_velocity_1e5_m_per_s": 5.36, "resistivity_times_mean_free_path_1e-16_ohm_m2": 14.9, "lowest_plasma_frequency_eV": 3.8, "highest_plasma_frequency_eV": 4.81, "resistivity_times_mean_free_path_along_best_axis_1e-16_ohm_m2": 12.3, "resistivity_times_mean_free_path_along_worst_axis_1e-16_ohm_m2": 18.4}, "ground_state": {"method": "r²SCAN", "program": "dft", "energy_above_hull_meV_per_atom": 44, "magnetic_order": "none"}, "notes_on_the_results": {"notes": ["The plasma frequency is 4.81 eV along b, 4.32 at 3° from c and 3.80 at 3° from the normal to the bc plane, with a root mean square of 4.33. On their own k-mesh, these sums have 0.46 states per eV and atom at the Fermi level.", "The resistivity times λ is 12.3 × 10⁻¹⁶ Ω m² along b, 15.1 at 11° from c and 18.4 at 11° from the normal to the bc plane, with a harmonic mean of 14.9."]}, "run_times": {"this_property": ["r²SCAN single point with band energies, 9 runs (12 atoms, 192 k-points): from 20 s (bands at 253 k-points) to 87 s (bands at 637 k-points) on 16 vCPUs, summing to 6.1 min.", "BoltzTraP2, band interpolation and Boltzmann transport, 4 runs (12 atoms): from 3 s (7 bands, 102 irreducible k-points) to 21 s (8 bands, 1,912 irreducible k-points) on 4 vCPUs (AMD EPYC), summing to 32 s.", "Together these used 1.7 vCPU-hours."]}}